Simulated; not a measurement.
{"series": "Local modes of Hf_Y–N_O in bixbyite Y₂O₃, by charge", "what_changes": "the charge", "about": "These values are gathered from the members' own records, and the series may have further members that aren't given here. A pair of members is compared in the methods that have both. The methods disagree on it if two put it in opposite orders, each by more than any stated margin, and it's otherwise too close to tell if one is within that margin. Signs are counted likewise. A percentage is null where the mean size is within the margin. Agreement between methods doesn't show that they're right.", "quantities": [{"quantity": "the harmonic wavenumber of the highest local vibrational mode of the defect's light atoms and their neighbours, in cm⁻¹", "methods_and_checks": ["Plane-wave PAW DFT in VASP, by finite displacements, in cells of 64 to 224 sites. Each method relaxes the defect itself, on one fixed lattice. A mode counts as local only outside the host's phonon bands, so a defect with none may still vibrate faster than one whose mode lies in a gap between them. Another method's value is for the mode that is highest in r²SCAN, though it may not be that method's own highest. It's r²SCAN's value times their ratio, which may be from a smaller cell or fewer k-points. A small v is a vacancy. For modes of heavier atoms, r²SCAN passed a check against 45 measured lines in semiconductors, with none in an oxide. It found no mode for one. Its harmonic values of the rest were 2.0% off on average and 9% at worst, and its changes between defects in one host were 8% off, with the right sign in 269 of the 270 that were over 3%. HSE06 was about 2% off, and PBEsol and RPBE 3 to 4% too low."], "members": [{"member": "-1", "note": "In r²SCAN it lies 17% above the host's phonon bands. The light atom with the largest share is N (76%), which is nearest to Hf at 2.03 Å and Y at 2.31 Å.", "r²SCAN": 722.0, "HSE06": 724.0, "PBEsol": 695.0, "RPBE": 713.0}, {"member": "0", "note": "In r²SCAN it lies 14% above the host's phonon bands. The light atom with the largest share is N (74%), which is nearest to Hf at 2.04 Å and Y at 2.27 Å.", "r²SCAN": 707.0, "HSE06": 709.0, "PBEsol": 683.0, "RPBE": 695.0}, {"member": "+1", "note": "In r²SCAN it lies 4% above the host's phonon bands, but so near them that the longest longitudinal optical waves, which the cell lacks, may reach it. The light atom with the largest share is N (40%), which is nearest to Hf at 2.13 Å and Y at 2.40 Å.", "r²SCAN": 646.0, "HSE06": 643.0, "PBEsol": 621.0, "RPBE": 635.0}], "agreement": {"margin": 10.0, "all methods": {"on_each_member's_sign": {"agree": 3, "disagree": 0}, "on_each_pair's_order": {"agree": 3, "disagree": 0}}, "HSE06 against r²SCAN": {"on_each_member's_sign": {"agree": 3, "disagree": 0}, "on_each_pair's_order": {"agree": 3, "disagree": 0}, "mean_difference": 0.333, "mean_absolute_difference_as_percent_of_the_mean_size": 0.3, "mean_absolute_difference_in_changes_between_members_as_percent_of_their_mean_size": 6.6}, "PBEsol against r²SCAN": {"on_each_member's_sign": {"agree": 3, "disagree": 0}, "on_each_pair's_order": {"agree": 3, "disagree": 0}, "mean_difference": -25.3, "mean_absolute_difference_as_percent_of_the_mean_size": 3.7, "mean_absolute_difference_in_changes_between_members_as_percent_of_their_mean_size": 3.9}, "RPBE against r²SCAN": {"on_each_member's_sign": {"agree": 3, "disagree": 0}, "on_each_pair's_order": {"agree": 3, "disagree": 0}, "mean_difference": -10.7, "mean_absolute_difference_as_percent_of_the_mean_size": 1.5, "mean_absolute_difference_in_changes_between_members_as_percent_of_their_mean_size": 3.9}}}]}